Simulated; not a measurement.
{"formula": "RaYAgTe3", "space_group": "Cmcm", "property": "Bader charges", "method": {"name": "r²SCAN+rVV10, with Bader's analysis of the density", "program": "our DFT code", "known_error": "In our tests on over 100 crystals, our DFT code's and VASP's mean charges of an element differed by 0.01 e in the median, and by about 0.3 e at most, in perchlorates, where our DFT code's match a calculation with all the electrons."}, "notes": ["Sites are numbered by element in the order of the structure's list, and are given only where an element's atoms differ by 0.05 e or more.", "A Bader charge is not an oxidation state: in a salt it's usually smaller, and in an alloy it also counts how the atoms share the space.", "Our own script averages the atoms' charges, and gives any maximum of the density on a bond between two like atoms of a non-metal or metalloid to those atoms.", "The values leave out spin–orbit coupling.", "The remaining notes are on the crystal's structure and ground state.", "Nearly all the compounds of Ra from which the hull is built are copies of like elements' compounds, so a missing competing phase is likelier than usual.", "r²SCAN+rVV10 puts Cu's and Ag's filled d levels too high, so such a compound's gap is typically 0.6 to 1.1 eV too narrow, and can close.", "With spin–orbit coupling a gap in r²SCAN+rVV10 is usually too narrow, so it needn't be nearer the real one than the gap without."], "values": {"mean_charges_e": {"Ag": 0.0, "Ra": 1.45, "Y": 1.88, "Te": -1.11}, "charges_of_unlike_sites_e": {"Te1": -1.05, "Te2": -1.14}, "mean_basin_volumes_Å3": {"Ag": 22.2, "Ra": 32.2, "Y": 16.5, "Te": 42.5}}, "structure": {"cell": {"a": 4.546, "b": 15.211, "c": 11.486}, "sites": [["Ag", "4c", 0, 0.4664, 0.25], ["Ra", "4c", 0, 0.7534, 0.25], ["Y", "4a", 0, 0, 0], ["Te", "4c", 0, 0.0746, 0.25], ["Te", "8f", 0, 0.3635, 0.0486]], "relaxed_in": "r²SCAN+rVV10", "starting_structure": "a guess, made by putting other elements into another crystal's structure, with its cell estimated from like compounds, by learned potentials and a fit to DFT's volumes"}, "ground_state": {"method": "r²SCAN+rVV10", "program": "our DFT code", "energy_above_hull_meV_per_atom": 0, "magnetic_order": "none"}, "run_times": {"this_property": ["Our DFT code, r²SCAN+rVV10 single point with Bader charges (12 atoms, 120 k-points): 94 s on 4 vCPUs (Intel Xeon)."]}}